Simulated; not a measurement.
{"title": "Ordered monolayers of R–SH (R = octadecyl) on bare β-Mo₂N(001), with an N-rich top layer", "method": "Plane-wave PAW DFT in VASP 6.6.1, at 0 K with no vibrations. rev-vdW-DF2 relaxed the structures, and r²SCAN+rVV10, optB88-vdW and BEEF-vdW are single points on those. The three vdW-DFs use VASP's recommended PAW datasets at 500 eV, and r²SCAN+rVV10 harder ones at 600 eV. The single points have real-space projectors, a dipole correction and on a metal a finer mesh of k-points than the relaxations. Smearing is Gaussian, of 0.15 eV on a metal and otherwise 0.03, and energies are extrapolated to none. At each density, rigid molecules with extended chains were packed from random starts, the learned potential PET-MAD-S with D3 relaxed and varied the best of those, and DFT relaxed the lowest few. The free molecule is the lowest of up to four conformers, with its chain extended.", "known_errors": "This kind of calculation missed our marks against measured monolayers, each of which was compared at its measured density, or else at the one with the lowest energy per molecule. For 33 layers the change of work function was off by 0.5 to 0.6 eV (69 to 87%, by the functional), mostly too negative, which is about as poor as guessing one value. Only 8 of those were measured from a clean face, and there rev-vdW-DF2 was off by 0.4 eV (56%). The tilts of 22 were off by 23° (109%), mostly too large. The thicknesses of 13 were off by 18%, and the densities of 18 by 19%, both mostly too small. The energies are unchecked. A second, harder search of 55 random layers found a packing over 0.1 eV lower for 3 of them, by up to 0.3 eV (16%). It moved their changes of work function, which depend strongly on the packing, by about 0.14 eV (12%) on average, and by up to 1.6 eV. Finer k-points moved 16 layers' energies by at most 0.02 eV (0.3% on average). The layer is a perfect crystal with at most three molecules in its cell, on a flat face. So small a cell can space the heads unevenly, which overstates a layer's crowding. A real layer has disordered chains, domains and pinholes, and may rebuild the face, as thiolates do on Cu, Ag and Au by binding adatoms. The search started from the stated form of the head, with acidic protons free to move, so another form may be lower. No barrier to forming the layer, or to its falling apart, was calculated. The energies leave out the entropy that a gas loses on binding, and any solvent, so they don't by themselves say which density forms. ", "face": {"name": "bare β-Mo₂N(001), with an N-rich top layer", "made": "The slab was cut from the bulk crystal, with 4 atomic layers. The lowest 2 are held at the bulk's places. A wide search with a learned potential then found this form, in which the second layer's N have moved up into the top one. In rev-vdW-DF2, in our DFT code and a larger cell, it's 1.7 eV per nm² lower than the relaxed cut. It keeps the lattice constants of r²SCAN+rVV10, and was relaxed again in each layer's own cell.", "caveat": "In r²SCAN+rVV10 this slab can have weak magnetic moments, which may be an artefact of the functional. The values here are with no spin. A layer may bind the face as it was cut so much more strongly as to undo this form, which the search didn't try."}, "molecule": {"formula": "C₁₈H₃₈S", "smiles": "SCCCCCCCCCCCCCCCCCC", "R": "octadecyl"}, "equation": "R–SH → RS* + ½ H₂", "notation": "* marks what is on the face, and a negative energy is downhill from the clean face and the gas. A tilt is from the face's normal, and the thickness runs from the clean face's highest atom to each molecule's highest, both other than H, and is averaged over the cell's molecules. The change of work function is that of the vacuum level over the face, against that under the slab.", "layers": [{"molecules_per_nm²": 5.54, "area_per_molecule_Å²": 18.0, "molecules_in_the_cell": 1, "k_points": "10×10", "energy_of_the_equation_per_molecule_eV": {"rev-vdW-DF2": -2.96, "r²SCAN+rVV10": -3.1, "optB88-vdW": -3.61, "BEEF-vdW": -2.08}, "energy_per_area_in_rev-vdW-DF2_eV_per_nm²": -16.4, "change_of_work_function_eV": {"rev-vdW-DF2": -0.04, "r²SCAN+rVV10": 0.23, "optB88-vdW": 0.02, "BEEF-vdW": 0.15}, "work_function_of_the_clean_slab_eV": {"rev-vdW-DF2": 3.99, "r²SCAN+rVV10": 3.63, "optB88-vdW": 4.0, "BEEF-vdW": 3.95}, "tilt_of_each_tail_degrees": [22], "thickness_Å": 23.3, "gauche_bonds_within_the_cell's_tails": 0, "each_molecule's_bonds_to_the_face_Å": ["S–Mo 2.57, S–Mo 2.58"], "packings_relaxed_with_the_potential": 50, "DFT's_other_packings_above_it_eV_per_molecule": [0.12]}, {"molecules_per_nm²": 3.69, "area_per_molecule_Å²": 27.1, "molecules_in_the_cell": 2, "k_points": "5×7", "energy_of_the_equation_per_molecule_eV": {"rev-vdW-DF2": -3.06, "r²SCAN+rVV10": -3.22, "optB88-vdW": -3.68, "BEEF-vdW": -2.32}, "energy_per_area_in_rev-vdW-DF2_eV_per_nm²": -11.3, "change_of_work_function_eV": {"rev-vdW-DF2": -0.04, "r²SCAN+rVV10": 0.18, "optB88-vdW": 0.01, "BEEF-vdW": 0.11}, "work_function_of_the_clean_slab_eV": {"rev-vdW-DF2": 4.0, "r²SCAN+rVV10": 3.64, "optB88-vdW": 4.0, "BEEF-vdW": 3.96}, "tilt_of_each_tail_degrees": [52, 51], "thickness_Å": 16.5, "gauche_bonds_within_the_cell's_tails": 0, "each_molecule's_bonds_to_the_face_Å": ["S–Mo 2.54, S–Mo 2.62", "S–Mo 2.53, S–Mo 2.66"], "packings_relaxed_with_the_potential": 80, "DFT's_other_packings_above_it_eV_per_molecule": [0.0, 0.05]}], "between_the_densities": {"molecules_per_nm²_with_the_lowest_energy_per_molecule": {"rev-vdW-DF2": 3.69, "r²SCAN+rVV10": 3.69, "optB88-vdW": 3.69, "BEEF-vdW": 3.69}, "one_density_is_within_0.05_eV_of_the_lowest_in_every_method": true, "energy_of_each_added_molecule_eV": {"from 3.69 to 5.54 per nm²": {"rev-vdW-DF2": -2.8, "r²SCAN+rVV10": -2.9, "optB88-vdW": -3.4, "BEEF-vdW": -1.6}}, "note": "An added molecule's energy is a small difference between two layers, which magnifies their errors several times."}, "structure_of_one_layer": {"molecules_per_nm²": 5.54, "cell_Å": [[3.004, -3.004, 0.0], [3.004, 3.004, 0.0], [0.0, 0.0, 48.0]], "atoms_Å": ["Mo 3.00 0.00 1.00 held", "N 1.50 -1.50 1.11 held", "Mo 0.00 0.00 1.22 held", "Mo 1.50 1.50 2.97 held", "N 3.00 0.00 3.09 held", "Mo 1.50 -1.50 3.20 held", "Mo 3.03 3.00 5.04", "Mo 3.06 -0.02 5.13", "Mo 1.54 -1.70 7.07", "N 3.20 2.99 7.05", "Mo 1.54 1.66 7.05", "N 2.88 -0.02 7.17", "S 4.83 -0.04 9.24", "C 3.39 -0.09 10.38", "C 3.64 0.83 11.58", "C 2.59 0.68 12.68", "C 2.88 1.55 13.90", "C 1.87 1.39 15.03", "C 2.18 2.26 16.25", "C 1.18 2.08 17.40", "C 1.48 2.96 18.61", "C 0.49 2.77 19.77", "C 0.78 3.65 20.98", "C -0.19 3.44 22.14", "C 0.09 4.33 23.35", "C -0.87 4.10 24.52", "C -0.59 4.99 25.73", "C -1.54 4.75 26.90", "C -1.28 5.65 28.11", "C -2.21 5.37 29.29", "C -1.97 6.27 30.50", "H 2.47 0.18 9.84", "H 3.29 -1.14 10.70", "H 3.69 1.87 11.23", "H 4.64 0.59 12.01", "H 2.53 -0.38 12.99", "H 1.59 0.93 12.27", "H 2.93 2.61 13.59", "H 3.89 1.31 14.28", "H 0.86 1.63 14.66", "H 1.84 0.33 15.34", "H 3.20 2.03 16.62", "H 2.20 3.32 15.95", "H 1.17 1.02 17.71", "H 0.16 2.30 17.03", "H 2.50 2.75 18.97", "H 1.47 4.02 18.31", "H 0.50 1.70 20.08", "H -0.54 2.97 19.41", "H 1.81 3.46 21.33", "H 0.76 4.71 20.67", "H -1.23 3.62 21.79", "H -0.16 2.38 22.45", "H 1.13 4.15 23.69", "H 0.05 5.39 23.05", "H -0.81 3.04 24.83", "H -1.91 4.26 24.18", "H -0.66 6.06 25.42", "H 0.45 4.85 26.06", "H -2.58 4.89 26.56", "H -1.46 3.69 27.21", "H -0.23 5.53 28.44", "H -1.38 6.71 27.80", "H -2.11 4.31 29.59", "H -3.26 5.48 28.95", "H -2.68 6.04 31.31", "H -2.10 7.34 30.24", "H -0.95 6.15 30.89"]}, "run_times": ["rev-vdW-DF2 relaxation of a molecule in VASP, with the learned potential PET-MAD-S choosing the steps, 2 runs (57 atoms): 484 to 577 s each on 32 vCPUs (AMD EPYC).", "single points of a molecule in VASP, in rev-vdW-DF2, optB88-vdW, BEEF-vdW (57 atoms): 556 s on 32 vCPUs (AMD EPYC).", "single points of a molecule in VASP, in r²SCAN+rVV10 (57 atoms): 564 s on 32 vCPUs (AMD EPYC).", "rev-vdW-DF2 relaxation of a molecule in VASP, with the learned potential PET-MAD-S choosing the steps (2 atoms): 160 s on 8 vCPUs (AMD EPYC).", "single points of a molecule in VASP, in rev-vdW-DF2, optB88-vdW, BEEF-vdW (2 atoms): 206 s on 8 vCPUs (AMD EPYC).", "single points of a molecule in VASP, in r²SCAN+rVV10 (2 atoms): 183 s on 8 vCPUs (AMD EPYC).", "search over packings with the learned potential PET-MAD-S and D3 (68 atoms): 223 s on 16 vCPUs (AMD EPYC).", "rev-vdW-DF2 relaxation in VASP, with the learned potential PET-MAD-S choosing the steps, 5 runs (68 to 148 atoms): 959 to 8,500 s each on 32 vCPUs (AMD EPYC, Intel Xeon).", "rev-vdW-DF2 relaxation in VASP, with the learned potential PET-MAD-S choosing the steps, 4 runs (12 to 36 atoms): 814 to 4,942 s each on 16 vCPUs (AMD EPYC).", "single points in VASP, in rev-vdW-DF2, optB88-vdW, BEEF-vdW, 2 runs (68 to 148 atoms): 1,394 to 7,844 s each on 32 vCPUs (AMD EPYC).", "single points in VASP, in r²SCAN+rVV10, 4 runs (12 to 148 atoms): 1,781 to 8,113 s each on 32 vCPUs (AMD EPYC, Intel Xeon).", "single points in VASP, in rev-vdW-DF2, with spin, 2 runs (68 to 148 atoms): 959 to 2,831 s each on 32 vCPUs (AMD EPYC, Intel Xeon).", "single points in VASP, in rev-vdW-DF2, optB88-vdW, BEEF-vdW, 2 runs (12 to 36 atoms): 1,320 to 6,745 s each on 16 vCPUs (AMD EPYC).", "search over packings with the learned potential PET-MAD-S and D3 (148 atoms): 645 s on 32 vCPUs (Intel Xeon)."]}